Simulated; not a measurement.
{"material": "Pnma LaCrO₃(001) on Pnma CaTiO₃(001)", "family": "junctions of semiconductors and insulators", "design": {"substrate": "CaTiO3", "film": "LaCrO3", "fit": 1}, "method": "One abrupt interface between two stoichiometric slabs in vacuum, at 0 K, with the film strained to the substrate. Indices are on the axes of each space group's standard setting. Each crystal was relaxed beforehand in r²SCAN+rVV10 in VASP. The learned potential PET-MAD ranked its faces and endings, and with D3 chose the arrangement, and but for magnetic metals and some other magnets set the film's thinning and inner displacements and each slab's far face, which DFT holds as they are. r²SCAN+rVV10 in our DFT code (PAW, 480 eV, dipole correction) relaxed up to 6 Å on each side of the interface, and the same atoms of each slab alone, for up to three pairs of endings. The values are those of the pair with the highest work of separation less the cost of its two cuts, which is the potential's less what the bare slabs gain in DFT. Band edges are those of the unstrained bulk crystals in HSE06, plus any spin–orbit shift from r²SCAN in VASP, lined up by the atoms' potentials in each slab's middle, and followed to the interface along any field there.", "check_against_measurements": {"summary": "The valence offsets were compared with published measurements on 103 pairs, whatever face was measured, and the conduction offsets on 40, many of them derived from measured gaps. They were 0.91 and 0.93 eV off (root mean square). Half of the valence offsets were within 0.38 eV, but 19 missed by over 1 eV, and the worst by 3.9 eV. Sorted afterwards, those with a face that is said to be made neutral by a partly filled plane, or with a warning of a field, did no better than predicting no change, and those with a gap of over 6 eV were about 1.2 eV off. The work and the dipole are unchecked. About a fifth of the library was added after this comparison: most of its magnets, ordered alloys and semimetals, every crystal of over 24 atoms, and those with Pr, Nd or a noble gas.", "properties": {"valence offset": {"bar": "missed, with a mean error in a change of 0.92 eV, against a bar of 0.35 and 1.76 for predicting no change", "least_change_taken_as_resolved": "0.95 eV"}, "conduction offset": {"bar": "missed, with a mean error in a change of 0.70 eV, against a bar of 0.35 and 1.42 for predicting no change", "least_change_taken_as_resolved": "0.95 eV"}}}, "warnings": ["HSE06 can miss a magnet's gap by over 1 eV. It makes those of iron(III)'s and chromium(III)'s oxides too wide, and those of manganese(II)'s compounds too narrow.", "Nothing tests how far the two crystals would react in time, or whether this interface could be grown. Other faces, endings or oxygen contents can give very different values."], "caution": "Some of these results are doubtful; see the notes after them.", "substrate": {"formula": "CaTiO3", "space_group": "Pnma", "lattice_lengths_A": [5.444, 7.62, 5.363], "face": "(001)", "cells_in_the_ending": 1, "outer_planes_before_relaxing": "O₂, O at 0.7 Å, Ca₂Ti₂ at 1.1 Å, O at 1.5 Å", "on_the_relaxed_bare_face": "each element's outermost atom lies at a depth of 0.0 Å for O, 0.7 Å for Ca and 0.9 Å for Ti", "hse06_gap_eV": 3.93, "r2scan_rvv10_gap_without_spin_orbit_coupling_eV": 2.82, "spin_orbit_coupling_included": false, "bare_ionisation_energy_eV": 7.33, "bare_electron_affinity_eV": 3.4}, "film": {"formula": "LaCrO3", "space_group": "Pnma", "lattice_lengths_A": [5.47, 7.74, 5.513], "face": "(001)", "cells_in_the_ending": 1, "outer_planes_before_relaxing": "O₂, O at 0.9 Å, La₂Cr₂ at 1.2 Å, O at 1.6 Å (the cut goes through a plane of O₄, and leaves it partly filled, with O₂)", "on_the_relaxed_bare_face": "each element's outermost atom lies at a depth of 0.0 Å for O, 0.9 Å for La and 1.0 Å for Cr", "space_group_note": "The group is that without the spins. The cell was relaxed in a magnetic order of lower symmetry.", "note": "The lattice lengths are the unstrained crystal's, and the bare levels the strained film's.", "hse06_gap_eV": 4.41, "r2scan_rvv10_gap_without_spin_orbit_coupling_eV": 2.45, "spin_orbit_coupling_included": false, "bare_ionisation_energy_eV": 6.36, "bare_electron_affinity_eV": 1.95}, "fit": "1 cell of LaCrO₃(001) on 1 of CaTiO₃(001), with [100] along [100], in 41.5 Å² and 140 atoms; the film is strained by −0.5% and −1.6% in the plane and +0.9% along its normal", "values": {"valence_offset_eV": 1.1, "conduction_offset_eV": 1.58, "work_of_separation_J_per_m2": 3.27, "shortest_distance_across_A": 1.96, "interface_dipole_eV": 0.12, "alignment": "staggered (type II), with the lower conduction edge in CaTiO₃ and the higher valence edge in LaCrO₃"}, "standard_errors": {"work_of_separation_J_per_m2": 0.05, "valence_offset_eV": 0.01, "conduction_offset_eV": 0.01, "interface_dipole_eV": 0.07, "shortest_distance_across_A": 0.01}, "definitions": {"valence_offset_eV": "The film's valence edge less the substrate's.", "conduction_offset_eV": "The film's conduction edge less the substrate's.", "work_of_separation_J_per_m2": "The energy to part the interface into two relaxed slabs, with the film still strained.", "shortest_distance_across_A": "The shortest distance between an atom of the substrate and one of the film.", "interface_dipole_eV": "How far joining raises the film's levels against the substrate's, from where a common vacuum level puts them.", "standard_errors": "Rough allowances for tied endings, a field in a slab, charge in r²SCAN's bands or a semimetal's gap on the k-mesh. They aren't statistical, and leave out the method's own error."}, "search": ["the learned potential PET-MAD, with D3's dispersion, relaxed 32 placings of 2 pairs of endings, and has a work of separation of 3.02 J/m² for this one", "CaTiO₃ ends, before relaxing and in one cell of its face, in O₂, O at 0.7 Å, Ca₂Ti₂ at 1.1 Å, O at 1.5 Å", "LaCrO₃ ends, before relaxing and in one cell of its face, in O₂, O at 0.9 Å, La₂Cr₂ at 1.2 Å, O at 1.6 Å (the cut goes through a plane of O₄, and leaves it partly filled, with O₂)", "the potential has no spin, and was given Ga in place of Cr"], "other_endings": ["in the same DFT with LaCrO₃ ending in O₂, O at 1.1 Å, La₂Cr₂ at 1.5 Å, O at 1.9 Å (the cut goes through a plane of O₄, and leaves it partly filled, with O₂), which ranks 0.07 J/m² behind: valence offset +1.08 eV, conduction offset +1.56 eV, dipole +0.26 eV and work of separation 3.17 J/m², with a bare ionisation energy of 6.51 eV for LaCrO₃ and O–Ti nearest across (its joined cell's furthest atom, of O, moved 2.44 Å; less sure, for a rearranged joined cell)", "another pair of endings ties with the first, in this ranking or in the potential's alone, so its values could have come first"], "bonding": "shortest distance across 1.96 Å (O–Ti, the film's atom first); contacts within 1.17 times their covalent radii and 0.7 Å of both atoms' shortest: O–Ti 4.8 per nm² at 1.96 Å, Cr–O 4.8 per nm² at 1.98 Å, O–Ca 7.2 per nm² at 2.33–2.56 Å, La–O 9.6 per nm² at 2.41–3.19 Å", "magnetism": ["bulk LaCrO₃ is antiferromagnetic, with 2.7 µB on Cr, which came lowest from 4 collinear starts in VASP's r²SCAN before it was relaxed, by 28 meV for each magnetic atom; longer and non-collinear orders weren't tried, and the real crystal's may differ", "in our DFT code's spheres, which differ from VASP's, its magnetic atoms nearest the interface have 2.3 µB on Cr, against 2.2 µB on Cr at the bare face; inside the slab they have 2.3 µB on Cr", "LaCrO₃'s cells are counted as magnetic ones, and its slab's moments needn't cancel", "LaCrO₃'s edges leave out spin–orbit coupling", "with spins started as in the bulk, the joined cell has 0.0 µB, and its parts 0.0"], "moments_of_the_structures_atoms_bohr_magnetons": [-0.0, 0.0, 0.0, -0.0, -0.0, -0.0, -0.0, 0.0, 0.0, 0.0, 0.0, -0.0, 0.0, -0.0, 0.0, -0.0, -0.0, 0.0, -0.0, 0.0, -0.0, 0.0, 0.0, 0.0, 0.0, -0.0, -0.0, 0.0, -0.0, 0.0, -0.0, 0.0, 0.0, -0.0, 0.0, -0.0, -0.0, 0.0, -0.0, 0.0, -0.0, 0.0, 0.0, 0.0, 0.0, -0.0, 0.0, 0.0, -0.0, 0.0, -0.0, 0.0, 0.0, 0.0, 0.0, -0.0, -0.0, -0.0, -0.0, 0.0, 0.0, -0.0, 0.0, -0.0, 0.01, -0.01, 0.0, -0.0, -0.01, 0.01, -0.03, 0.03, 0.0, -0.0, 2.22, -2.22, 0.0, 0.0, -0.0, 0.0, -0.0, 0.0, -0.0, -0.0, -2.28, 2.28, -0.0, 0.0, 0.0, -0.0, -0.0, 0.0, -0.0, 0.0, 2.29, -2.29, 0.0, 0.0, 0.0, -0.0, 0.0, -0.0, 0.0, 0.0, -2.29, 2.29, 0.0, 0.0, -0.0, 0.0, 0.0, -0.0, -0.0, -0.0, 2.29, -2.29, -0.0, 0.0, 0.0, -0.0, -0.0, 0.0, 0.0, 0.0, -2.28, 2.28, 0.0, 0.0, 0.0, -0.0, 0.0, -0.0, -0.0, -0.0, 2.28, -2.28, -0.0, -0.0, -0.01, 0.01], "structure": {"cell_A": [[5.444, 0.0, 0.0], [0.0, 7.62, 0.0], [0.0, 0.0, 50.4]], "symbols": "O O O Ca Ti Ti Ca O O O O O O Ca Ti Ti Ca O O O O O O Ca Ti Ti Ca O O O O O O Ca Ti Ti Ca O O O O O O Ca Ti Ti Ca O O O O O O Ca Ti Ti Ca O O O O O O Ca Ti Ti Ca O O O O O O La Cr Cr La O O O O O O La Cr Cr La O O O O O O La Cr Cr La O O O O O O La Cr Cr La O O O O O O La Cr Cr La O O O O O O La Cr Cr La O O O O O O La Cr Cr La O O O", "substrate_atoms": 70, "positions_from_the_learned_potential_A": [[1.77, 3.75, 6.51], [1.77, 0.07, 6.51], [5.26, 5.72, 6.98], [2.92, 1.91, 7.42], [0.28, 7.57, 7.43], [0.28, 3.86, 7.44], [2.89, 5.72, 7.21], [5.28, 1.91, 7.45], [3.81, 4.02, 8.52], [3.81, 7.42, 8.52], [1.05, 4.06, 9.06], [1.05, 7.37, 9.06], [2.57, 1.9, 9.69], [5.23, 5.72, 10.09], [2.79, 0.01, 10.07], [2.79, 3.81, 10.07], [0.24, 1.91, 10.14], [2.84, 5.72, 10.48], [4.3, 3.5, 11.22], [4.3, 0.31, 11.22], [1.58, 3.51, 11.66], [1.58, 0.3, 11.66], [0.1, 5.72, 12.37], [2.95, 1.9, 12.73], [0.0, 0.0, 12.78], [0.0, 3.81, 12.78], [2.5, 5.72, 12.82], [5.34, 1.9, 13.19], [3.86, 4.11, 13.9], [3.86, 7.32, 13.9], [1.14, 4.11, 14.34], [1.14, 7.32, 14.34], [2.62, 1.9, 15.05], [5.22, 5.72, 15.41], [2.72, 0.0, 15.46], [2.72, 3.81, 15.46], [0.22, 1.9, 15.5], [2.82, 5.72, 15.87], [4.3, 3.51, 16.58], [4.3, 0.3, 16.58], [1.58, 3.51, 17.02], [1.58, 0.3, 17.02], [0.1, 5.72, 17.73], [2.95, 1.9, 18.1], [0.0, 0.0, 18.14], [0.0, 3.81, 18.14], [2.5, 5.72, 18.18], [5.34, 1.9, 18.55], [3.87, 4.12, 19.26], [3.87, 7.31, 19.26], [1.15, 4.12, 19.7], [1.15, 7.31, 19.7], [2.63, 1.9, 20.4], [5.21, 5.71, 20.74], [2.71, 0.01, 20.81], [2.71, 3.82, 20.81], [0.22, 1.9, 20.86], [2.83, 5.71, 21.24], [4.31, 3.52, 21.93], [4.3, 0.29, 21.93], [1.59, 3.49, 22.35], [1.59, 0.32, 22.35], [0.13, 5.72, 23.05], [2.92, 1.9, 23.49], [5.44, 7.6, 23.45], [5.44, 3.82, 23.46], [2.54, 5.71, 23.57], [5.34, 1.91, 23.86], [3.96, 4.13, 24.66], [3.96, 7.3, 24.66], [4.53, 3.77, 43.89], [4.54, 0.04, 43.89], [2.46, 5.72, 43.34], [0.05, 1.91, 42.92], [2.93, 7.55, 42.88], [2.93, 3.89, 42.88], [0.02, 5.72, 42.96], [2.6, 1.91, 42.83], [1.32, 3.96, 41.65], [1.32, 7.47, 41.65], [3.95, 4.09, 41.28], [3.95, 7.34, 41.28], [5.34, 1.91, 40.5], [2.62, 5.72, 40.1], [0.02, 0.01, 40.11], [0.02, 3.8, 40.11], [2.78, 1.91, 40.16], [0.13, 5.72, 39.75], [1.49, 3.51, 38.84], [1.49, 0.3, 38.84], [4.21, 3.55, 38.59], [4.21, 0.27, 38.59], [2.77, 5.72, 37.71], [0.1, 1.91, 37.34], [2.73, 0.0, 37.32], [2.73, 3.81, 37.33], [5.36, 5.72, 37.31], [2.69, 1.91, 36.94], [1.25, 4.07, 36.06], [1.25, 7.36, 36.06], [3.97, 4.07, 35.81], [3.97, 7.36, 35.81], [5.41, 1.91, 34.93], [2.64, 5.72, 34.56], [0.01, 0.0, 34.55], [0.01, 3.81, 34.54], [2.82, 1.91, 34.53], [0.05, 5.72, 34.16], [1.49, 3.55, 33.28], [1.49, 0.26, 33.28], [4.21, 3.55, 33.03], [4.21, 0.27, 33.03], [2.77, 5.72, 32.15], [0.1, 1.91, 31.78], [2.73, 0.0, 31.77], [2.73, 3.81, 31.77], [5.36, 5.72, 31.75], [2.69, 1.91, 31.38], [1.26, 4.08, 30.5], [1.26, 7.36, 30.49], [3.98, 4.08, 30.27], [3.99, 7.35, 30.27], [5.4, 1.91, 29.36], [2.64, 5.72, 29.0], [0.01, 7.62, 29.0], [0.01, 3.81, 29.0], [2.82, 1.91, 28.96], [0.05, 5.72, 28.64], [1.48, 3.54, 27.73], [1.48, 0.27, 27.72], [4.2, 3.56, 27.48], [4.19, 0.25, 27.48], [2.75, 5.71, 26.59], [0.11, 1.9, 26.27], [2.72, 0.0, 26.18], [2.72, 3.81, 26.18], [5.32, 5.72, 26.24], [2.7, 1.9, 25.81], [1.17, 4.08, 25.0], [1.17, 7.35, 24.99]], "relaxed_positions_A": [[1.77, 3.75, 6.51], [1.77, 0.07, 6.51], [5.26, 5.72, 6.98], [2.92, 1.91, 7.42], [0.28, 7.57, 7.43], [0.28, 3.86, 7.44], [2.89, 5.72, 7.21], [5.28, 1.91, 7.45], [3.81, 4.02, 8.52], [3.81, 7.42, 8.52], [1.05, 4.06, 9.06], [1.05, 7.37, 9.06], [2.57, 1.9, 9.69], [5.23, 5.72, 10.09], [2.79, 0.01, 10.07], [2.79, 3.81, 10.07], [0.24, 1.91, 10.14], [2.84, 5.72, 10.48], [4.3, 3.5, 11.22], [4.3, 0.31, 11.22], [1.58, 3.51, 11.66], [1.58, 0.3, 11.66], [0.1, 5.72, 12.37], [2.95, 1.9, 12.73], [0.0, 0.0, 12.78], [0.0, 3.81, 12.78], [2.5, 5.72, 12.82], [5.34, 1.9, 13.19], [3.86, 4.11, 13.9], [3.86, 7.32, 13.9], [1.14, 4.11, 14.34], [1.14, 7.32, 14.34], [2.62, 1.9, 15.05], [5.22, 5.72, 15.41], [2.72, 0.0, 15.46], [2.72, 3.81, 15.46], [0.22, 1.9, 15.5], [2.82, 5.72, 15.87], [4.3, 3.51, 16.58], [4.3, 0.3, 16.58], [1.58, 3.51, 17.02], [1.58, 0.3, 17.02], [0.1, 5.72, 17.73], [2.95, 1.9, 18.1], [0.0, 0.0, 18.14], [0.0, 3.81, 18.14], [2.5, 5.72, 18.18], [5.34, 1.9, 18.55], [3.87, 4.12, 19.26], [3.87, 7.31, 19.26], [1.15, 4.12, 19.7], [1.15, 7.31, 19.69], [2.63, 1.9, 20.39], [5.2, 5.72, 20.75], [2.71, 0.0, 20.82], [2.71, 3.81, 20.82], [0.23, 1.91, 20.86], [2.82, 5.71, 21.24], [4.31, 3.51, 21.93], [4.31, 0.3, 21.93], [1.59, 3.48, 22.36], [1.59, 0.33, 22.36], [0.12, 5.71, 23.07], [2.91, 1.9, 23.5], [5.44, 7.61, 23.46], [5.44, 3.82, 23.46], [2.54, 5.71, 23.58], [5.34, 1.9, 23.86], [3.96, 4.12, 24.67], [3.96, 7.31, 24.67], [4.53, 3.77, 43.88], [4.54, 0.04, 43.88], [2.46, 5.72, 43.33], [0.05, 1.91, 42.91], [2.93, 7.55, 42.87], [2.93, 3.88, 42.87], [0.02, 5.72, 42.95], [2.6, 1.91, 42.82], [1.32, 3.96, 41.64], [1.32, 7.47, 41.64], [3.95, 4.09, 41.27], [3.95, 7.34, 41.27], [5.34, 1.91, 40.49], [2.63, 5.72, 40.09], [0.02, 0.01, 40.1], [0.02, 3.8, 40.1], [2.78, 1.91, 40.15], [0.13, 5.72, 39.74], [1.49, 3.51, 38.83], [1.49, 0.3, 38.83], [4.21, 3.55, 38.58], [4.21, 0.26, 38.58], [2.77, 5.72, 37.7], [0.1, 1.9, 37.33], [2.73, 0.0, 37.31], [2.73, 3.81, 37.32], [5.36, 5.72, 37.3], [2.69, 1.9, 36.93], [1.25, 4.07, 36.05], [1.25, 7.36, 36.05], [3.97, 4.07, 35.8], [3.97, 7.36, 35.8], [5.41, 1.91, 34.92], [2.64, 5.71, 34.55], [0.01, -0.0, 34.54], [0.01, 3.81, 34.53], [2.82, 1.9, 34.52], [0.05, 5.72, 34.15], [1.49, 3.55, 33.27], [1.49, 0.26, 33.27], [4.21, 3.55, 33.02], [4.21, 0.26, 33.02], [2.77, 5.72, 32.14], [0.1, 1.9, 31.77], [2.73, 0.0, 31.75], [2.73, 3.81, 31.76], [5.36, 5.72, 31.74], [2.69, 1.9, 31.37], [1.25, 4.07, 30.49], [1.25, 7.36, 30.49], [3.97, 4.08, 30.26], [3.98, 7.35, 30.26], [5.41, 1.9, 29.35], [2.63, 5.72, 29.0], [0.01, 7.62, 28.99], [0.01, 3.81, 28.99], [2.83, 1.9, 28.96], [0.04, 5.72, 28.64], [1.49, 3.54, 27.72], [1.49, 0.27, 27.72], [4.21, 3.56, 27.47], [4.21, 0.25, 27.48], [2.75, 5.71, 26.6], [0.12, 1.9, 26.26], [2.72, 0.0, 26.19], [2.72, 3.81, 26.19], [5.31, 5.71, 26.24], [2.7, 1.9, 25.82], [1.18, 4.07, 25.0], [1.18, 7.36, 25.0]], "largest_force_eV_per_A": 0.013}, "notes_on_the_results": {"warnings": ["LaCrO₃'s bare levels, and so the dipole, are those of its partly filled plane, and may be far from a real surface's. So may the line-up, where the crystals hardly bond."]}, "run_times": ["structure search with the learned potential PET-MAD and D3 (140 atoms): 566 s on 16 vCPUs (AMD EPYC).", "r²SCAN+rVV10 potentials and edges of a bulk crystal in our DFT code, 2 runs (20 atoms): 10 to 41 s each on 16 vCPUs (AMD EPYC, Intel Xeon).", "HSE06 band edges of a bulk crystal in our DFT code (20 atoms): 12 s on 60 vCPUs (AMD EPYC).", "HSE06 band edges of a bulk crystal in our DFT code (20 atoms): 23 s on 16 vCPUs (AMD EPYC).", "r²SCAN+rVV10 relaxation of a slab in our DFT code, 5 runs (70 to 140 atoms): 65 to 704 s each on 16 vCPUs (AMD EPYC, Intel Xeon).", "r²SCAN+rVV10 single point of a slab in our DFT code, 5 runs (70 to 140 atoms): 61 to 615 s each on 16 vCPUs (Intel Xeon)."]}